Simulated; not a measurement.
{"material": "amorphous Ge₃₆Sb₁₈Se₂₅.₃Te₂₀.₇", "family": "chalcogenide glasses", "design": {"Ge": 36, "As": 0, "Sb": 18, "Si": 0, "Ga": 0, "chalcogens": {"Se": 55, "Te": 45}}, "nominal_atomic_percent": {"Ge": 36, "Sb": 18, "Se": 25.3, "Te": 20.7}, "method": "One small cell of this glass, which a learned potential quenched from the melt. r²SCAN-D3 in the DFT code relaxed the atoms without spin, in a cell whose volume the potential had set, and HSE06 was run on the result. A gap lies between a cell's highest filled and lowest empty levels at Γ. The gap without tail states leaves about four orbitals per hundred atoms out of each band. The formation energy is from the elements' crystals, with no correction. The quench is many orders of magnitude faster than any real melt's, and the glass has no hydrogen or pores, so a deposited film may be denser or lighter. This composition may crystallise or unmix when it is really melted. In tests r²SCAN-D3 lowered the potential's resting cells by 20 to 75 meV/atom, so the potential's structures are approximate.", "check_against_measurements": "None of these values has been checked against measurements.", "atoms_in_the_cell": {"Ge": 28, "Sb": 14, "Se": 20, "Te": 16}, "shows_crystalline_order": false, "formation_energy_ev_per_atom": -0.027, "r2scan_gap_ev": 0.581, "r2scan_gap_without_tail_states_ev": 1.12, "hse06_gap_ev": 0.816, "hse06_gap_without_tail_states_ev": 1.417, "relaxation": {"converged": true, "steps": 28, "energy_change_ev": -2.196, "largest_force_left_ev_per_angstrom": 0.033}, "structure_from_the_learned_potential": {"cubic_cell_side_angstrom": 13.285, "positions_angstrom": {"Ge": [[6.388, 5.191, 12.53], [10.673, 3.984, 4.953], [7.357, 3.003, 5.803], [0.08, 8.742, 10.36], [12.969, 4.522, 5.851], [12.707, 12.311, 12.957], [3.197, 4.157, 4.961], [2.859, 6.606, 11.488], [11.831, 6.809, 0.387], [4.022, 8.987, 11.057], [1.261, 1.42, 3.431], [0.987, 2.773, 7.708], [11.0, 13.21, 4.293], [2.673, 11.28, 2.179], [1.285, 10.744, 5.556], [2.291, 0.862, 12.968], [3.96, 2.612, 11.529], [0.272, 12.948, 8.915], [10.904, 8.495, 10.204], [0.109, 12.52, 4.204], [6.759, 10.205, 12.964], [3.554, 4.231, 1.446], [8.976, 5.662, 4.129], [9.382, 5.368, 11.612], [3.383, 10.407, 13.112], [8.731, 2.498, 1.995], [9.129, 9.061, 5.952], [11.724, 12.663, 10.545]], "Sb": [[9.839, 12.904, 6.697], [1.412, 8.134, 4.686], [3.738, 7.922, 6.432], [1.226, 6.701, 9.023], [7.144, 11.58, 3.115], [6.896, 5.804, 5.817], [8.615, 1.026, 12.51], [9.467, 8.172, 3.338], [7.963, 7.537, 7.891], [13.048, 4.373, 9.838], [1.243, 10.524, 8.304], [9.83, 10.923, 9.661], [10.263, 6.154, 8.996], [7.163, 3.317, 9.38]], "Se": [[13.262, 1.335, 0.23], [9.561, 2.858, 6.775], [1.933, 1.241, 9.481], [5.026, 4.226, 3.538], [5.221, 11.983, 12.907], [10.984, 2.231, 3.232], [5.827, 2.234, 7.427], [5.117, 4.782, 10.341], [3.515, 5.326, 7.008], [11.394, 4.599, 12.922], [0.244, 11.101, 2.225], [5.579, 7.746, 4.622], [6.691, 9.172, 1.822], [1.755, 11.909, 11.98], [6.409, 8.628, 11.216], [5.482, 3.027, 0.246], [8.211, 4.878, 2.01], [3.164, 0.448, 2.011], [11.834, 7.191, 2.767], [12.572, 0.958, 7.153]], "Te": [[3.736, 11.046, 4.615], [2.815, 1.66, 5.65], [6.449, 0.897, 10.656], [0.806, 8.063, 12.855], [3.97, 10.606, 8.941], [10.522, 1.714, 10.558], [12.684, 7.111, 6.492], [4.412, 6.644, 0.549], [9.072, 11.436, 12.487], [7.437, 11.155, 5.957], [1.077, 4.851, 3.597], [9.935, 11.616, 2.541], [9.703, 7.979, 12.582], [1.66, 4.191, 12.111], [11.29, 10.373, 6.83], [7.003, 1.413, 3.735]]}}, "structure_relaxed_by_dft": {"cubic_cell_side_angstrom": 13.285, "positions_angstrom": {"Ge": [[6.464, 5.121, 12.152], [10.587, 4.174, 5.087], [7.301, 2.915, 5.633], [0.375, 9.095, 10.523], [12.945, 4.677, 5.911], [13.099, 11.933, 13.049], [3.107, 4.404, 4.763], [2.195, 6.457, 11.94], [11.505, 6.839, 0.32], [3.874, 9.577, 10.843], [1.052, 1.735, 3.525], [1.304, 2.6, 7.85], [10.864, 13.271, 4.455], [2.773, 11.622, 2.572], [0.973, 10.68, 5.46], [2.378, 0.998, 13.152], [4.047, 2.403, 11.441], [0.092, 12.99, 8.851], [11.281, 8.486, 9.869], [0.088, 12.827, 4.442], [7.009, 9.997, 12.948], [3.724, 4.301, 1.232], [8.713, 5.609, 4.158], [9.561, 5.011, 11.181], [3.616, 10.346, 0.538], [8.763, 2.219, 1.972], [9.163, 8.915, 6.102], [11.762, 12.544, 10.687]], "Sb": [[9.718, 12.994, 6.886], [1.195, 8.102, 4.175], [3.486, 8.175, 6.004], [1.86, 7.12, 9.37], [7.085, 11.449, 3.569], [6.705, 5.842, 5.978], [8.309, 0.475, 12.526], [8.956, 8.187, 3.359], [8.022, 7.416, 8.065], [0.319, 4.658, 9.406], [1.08, 10.572, 8.191], [9.925, 10.853, 9.611], [10.543, 6.169, 8.605], [7.18, 2.659, 9.384]], "Se": [[13.271, 1.101, 0.126], [9.46, 3.056, 6.9], [1.984, 0.992, 9.55], [4.973, 4.488, 3.361], [5.708, 11.769, 0.572], [10.823, 2.291, 3.425], [6.103, 1.618, 7.296], [5.407, 4.557, 9.946], [3.302, 5.641, 6.734], [11.258, 4.586, 12.971], [0.379, 11.317, 2.489], [5.803, 8.002, 4.749], [7.17, 8.146, 1.068], [2.325, 11.891, 12.322], [6.314, 9.597, 10.714], [5.566, 3.012, 0.103], [8.12, 4.575, 2.108], [3.093, 0.789, 2.286], [11.411, 7.697, 2.55], [12.652, 1.284, 7.117]], "Te": [[3.615, 11.411, 5.079], [2.839, 1.924, 5.675], [6.103, 0.357, 10.696], [0.609, 7.933, 0.2], [3.843, 10.932, 8.596], [10.25, 1.523, 10.789], [12.705, 7.309, 6.294], [4.405, 6.728, 0.053], [9.44, 11.049, 12.529], [7.555, 11.127, 6.416], [0.906, 4.996, 3.478], [9.824, 11.563, 2.797], [9.701, 7.746, 11.901], [1.366, 3.996, 11.986], [11.256, 10.527, 6.698], [6.842, 1.021, 3.623]]}}, "run_times": ["a learned potential's quench at 0.5 K/ps in LAMMPS, 4 melts to a run, 4 runs (399 to 400 atoms): 5,667 to 7,605 s each on 4 vCPUs (AMD EPYC).", "a learned potential's quench of 6 small cells in LAMMPS (78 atoms): 212 s on 4 vCPUs (AMD EPYC).", "r²SCAN-D3 relaxation, 6 runs (77 to 80 atoms): 72 to 411 s each on 16 vCPUs (AMD EPYC, Intel Xeon).", "r²SCAN-D3 single point, 6 runs (77 to 80 atoms): 8 to 24 s each on 16 vCPUs (AMD EPYC, Intel Xeon).", "HSE06 single point, 6 runs (77 to 80 atoms): 36 to 63 s each on 16 vCPUs (AMD EPYC, Intel Xeon)."]}